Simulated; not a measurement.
{"formula": "Ba3Rh4Si16", "space_group": "I4/mmm", "property": "Bader charges", "method": {"name": "r²SCAN, with Bader's analysis of the density", "program": "our DFT code", "known_error": "In our tests on over 100 crystals, our DFT code's and VASP's mean charges of an element differed by 0.01 e in the median, and by about 0.3 e at most, in perchlorates, where our DFT code's match a calculation with all the electrons."}, "notes": ["Sites are numbered by element in the order of the structure's list, and are given only where an element's atoms differ by 0.05 e or more.", "A Bader charge is not an oxidation state: in a salt it's usually smaller, and in an alloy it also counts how the atoms share the space.", "Our own script averages the atoms' charges, and gives any maximum of the density on a bond between two like atoms of a non-metal or metalloid to those atoms.", "Electrons between the atoms, as in an electride, count as an atom's unless the density has a maximum there."], "values": {"mean_charges_e": {"Ba": 1.23, "Rh": -1.36, "Si": 0.11}, "charges_of_unlike_sites_e": {"Ba1": 1.3, "Ba2": 1.2, "Si1": -0.49, "Si2": -0.36, "Si3": 0.34, "Si4": 0.26}, "mean_basin_volumes_Å3": {"Ba": 23.4, "Rh": 20.7, "Si": 17.1}}, "structure": {"cell": {"a": 6.271, "c": 21.743}, "sites": [["Ba", "2a", 0, 0, 0], ["Ba", "4d", 0, 0.5, 0.25], ["Rh", "8g", 0, 0.5, 0.089], ["Si", "4e", 0, 0, 0.1964], ["Si", "4e", 0, 0, 0.3096], ["Si", "8j", 0.2293, 0.5, 0], ["Si", "16m", 0.2575, 0.2575, 0.3678]], "relaxed_in": "r²SCAN", "starting_structure": "a guess, made by putting other elements into another crystal's structure, and relaxing or resizing it with learned potentials"}, "ground_state": {"method": "r²SCAN", "program": "our DFT code", "energy_above_hull_meV_per_atom": 96, "magnetic_order": "none"}, "run_times": {"this_property": ["Our DFT code, r²SCAN single point with Bader charges (23 atoms, 243 k-points): 19 s on 16 vCPUs (AMD EPYC)."]}}